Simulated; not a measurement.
{"material": "P-4m2 AlInAs₂(001) [zincblende (100)] on Fm-3m PbS(100)", "family": "junctions of semiconductors and insulators", "design": {"substrate": "PbS", "film": "AlInAs2", "fit": 1}, "method": "One abrupt interface between two stoichiometric slabs in vacuum, at 0 K, with the film strained to the substrate. Indices are on the axes of each space group's standard setting. Each crystal was relaxed beforehand in r²SCAN+rVV10 in VASP. The learned potential PET-MAD ranked its faces and endings, and with D3 chose the arrangement, and but for magnetic metals and some other magnets set the film's thinning and inner displacements and each slab's far face, which DFT holds as they are. r²SCAN+rVV10 in our DFT code (PAW, 480 eV, dipole correction) relaxed up to 6 Å on each side of the interface, and the same atoms of each slab alone, for up to three pairs of endings. The values are those of the pair with the highest work of separation less the cost of its two cuts, which is the potential's less what the bare slabs gain in DFT. Band edges are those of the unstrained bulk crystals in HSE06, plus any spin–orbit shift, lined up by the atoms' potentials in each slab's middle, and followed to the interface along any field there. The spin–orbit shifts of PbS are HSE06's own, on that build. They're how far the whole zone's edges move, against the mean potential, when the coupling is turned on. The spin–orbit shifts of AlInAs₂ are from r²SCAN in VASP.", "check_against_measurements": {"summary": "The valence offsets were compared with published measurements on 103 pairs, whatever face was measured, and the conduction offsets on 40, many of them derived from measured gaps. They were 0.91 and 0.93 eV off (root mean square). Half of the valence offsets were within 0.38 eV, but 19 missed by over 1 eV, and the worst by 3.9 eV. Sorted afterwards, those with a face that is said to be made neutral by a partly filled plane, or with a warning of a field, did no better than predicting no change, and those with a gap of over 6 eV were about 1.2 eV off. The work and the dipole are unchecked. About a fifth of the library was added after this comparison: most of its magnets, ordered alloys and semimetals, every crystal of over 24 atoms, and those with Pr, Nd or a noble gas.", "properties": {"valence offset": {"bar": "missed, with a mean error in a change of 0.92 eV, against a bar of 0.35 and 1.76 for predicting no change", "least_change_taken_as_resolved": "0.95 eV"}, "conduction offset": {"bar": "missed, with a mean error in a change of 0.70 eV, against a bar of 0.35 and 1.42 for predicting no change", "least_change_taken_as_resolved": "0.95 eV"}}}, "known_limit": "Our DFT code often warns that a k-mesh, which is shifted off Γ, lacks the crystal's symmetry. For 107 bulk crystals with that warning, the HSE06 gaps were within 0.1 eV of VASP's. Its effect on the slabs is untested.", "warnings": ["Under this face, AlInAs₂'s ordered cell has planes with unlike shares of In and Al, where a random alloy's are alike. So its bare levels and the values belong to this ordering and ending, and needn't be the alloy's.", "AlInAs₂ is a small ordered cell, which stands for a crystal whose mixed atoms are usually disordered. Its gap and band edges may differ from a random one's by a few tenths of an eV.", "Nothing tests how far the two crystals would react in time, or whether this interface could be grown. Other faces, endings or oxygen contents can give very different values."], "caution": "Some of these results are doubtful; see the notes after them.", "substrate": {"formula": "PbS", "space_group": "Fm-3m", "lattice_lengths_A": [5.944, 5.944, 5.944], "face": "(100)", "cells_in_the_ending": 1, "outer_planes_before_relaxing": "PbS, PbS at 3.0 Å", "on_the_relaxed_bare_face": "each element's outermost atom lies at a depth of 0.0 Å for Pb and 0.0 Å for S", "hse06_gap_eV": 0.3, "r2scan_rvv10_gap_without_spin_orbit_coupling_eV": 0.59, "spin_orbit_coupling_included": true, "bare_ionisation_energy_eV": 4.41, "bare_electron_affinity_eV": 4.1}, "film": {"formula": "AlInAs2", "space_group": "P-4m2", "lattice_lengths_A": [4.14, 4.14, 5.898], "face": "(001)", "cells_in_the_ending": 2, "outer_planes_before_relaxing": "In, As₂ at 1.6 Å, Al₂ at 2.9 Å", "on_the_relaxed_bare_face": "each element's outermost atom lies at a depth of 0.0 Å for In, 0.3 Å for As and 1.7 Å for Al", "note": "The lattice lengths are the unstrained crystal's, and the bare levels the strained film's.", "hse06_gap_eV": 1.4, "r2scan_rvv10_gap_without_spin_orbit_coupling_eV": 1.22, "spin_orbit_coupling_included": true, "bare_ionisation_energy_eV": 5.0, "bare_electron_affinity_eV": 3.6}, "fit": "2 cells of AlInAs₂(001) on 2 of PbS(100), with [110] along [001], in 35.3 Å² and 64 atoms; the film is strained by +1.5% and +1.5% in the plane and −1.7% along its normal", "values": {"valence_offset_eV": -0.12, "conduction_offset_eV": 0.98, "work_of_separation_J_per_m2": 0.76, "shortest_distance_across_A": 2.77, "interface_dipole_eV": 0.48, "alignment": "between types I and II, as the two valence edges are nearly level"}, "standard_errors": {}, "definitions": {"valence_offset_eV": "The film's valence edge less the substrate's.", "conduction_offset_eV": "The film's conduction edge less the substrate's.", "work_of_separation_J_per_m2": "The energy to part the interface into two relaxed slabs, with the film still strained.", "shortest_distance_across_A": "The shortest distance between an atom of the substrate and one of the film.", "interface_dipole_eV": "How far joining raises the film's levels against the substrate's, from where a common vacuum level puts them."}, "search": ["the learned potential PET-MAD, with D3's dispersion, relaxed 32 placings, and has a work of separation of 0.68 J/m² for this one", "PbS ends, before relaxing and in one cell of its face, in PbS, PbS at 3.0 Å", "AlInAs₂(001) is made neutral by a partly filled outer plane, and ends, before relaxing and in 2 cells of its face, in In, As₂ at 1.6 Å, Al₂ at 2.9 Å", "AlInAs₂'s indices are on its ordered cell's axes, and its (001) is the (100) face of its parent zincblende"], "other_endings": [], "bonding": "shortest distance across 2.77 Å (In–S, the film's atom first); contacts within 1.17 times their covalent radii and 0.7 Å of both atoms' shortest: In–S 5.7 per nm² at 2.77 Å, As–Pb 5.7 per nm² at 3.02 Å, In–Pb 5.7 per nm² at 3.27 Å", "structure": {"cell_A": [[4.203, 4.203, 0.0], [-4.203, 4.203, 0.0], [0.0, 0.0, 57.6]], "symbols": "Pb S Pb S Pb S Pb S Pb S Pb S Pb S Pb S Pb S Pb S Pb S Pb S Pb S Pb S Pb S Pb S In As As Al Al As As In In As As Al Al As As In In As As Al Al As As In In As As Al Al As As In", "substrate_atoms": 32, "positions_from_the_learned_potential_A": [[-2.1, 6.31, 6.72], [0.01, 0.01, 6.77], [-4.2, 4.2, 9.54], [-2.1, 6.3, 9.5], [2.1, 2.1, 12.65], [0.0, 0.0, 12.65], [0.0, 0.0, 15.62], [2.1, 2.1, 15.62], [2.1, 2.1, 18.6], [0.0, 0.0, 18.6], [0.0, 0.0, 21.57], [-2.1, 6.3, 21.57], [2.01, 2.09, 24.57], [-0.02, 0.02, 24.49], [-0.05, 8.12, 27.48], [1.84, 2.12, 27.6], [-2.1, 2.1, 6.72], [0.01, 4.21, 6.77], [0.0, 4.2, 9.54], [-2.1, 2.1, 9.5], [-2.1, 2.1, 12.65], [0.0, 4.2, 12.65], [-0.0, 4.2, 15.62], [-2.1, 2.1, 15.62], [2.1, 6.3, 18.6], [-0.0, 4.2, 18.6], [-0.0, 4.2, 21.57], [-2.1, 2.1, 21.57], [-2.01, 2.08, 24.55], [0.01, 4.16, 24.49], [0.06, 4.43, 27.5], [-1.79, 1.99, 27.62], [0.02, 6.24, 50.88], [1.75, 2.05, 50.69], [-1.71, 2.05, 50.69], [2.12, 4.15, 49.28], [-2.08, 4.15, 49.29], [0.02, 8.33, 47.94], [0.02, 4.16, 47.94], [0.01, 6.25, 46.36], [0.01, 2.04, 46.36], [-2.09, 6.25, 44.79], [2.11, 6.25, 44.79], [2.11, 4.15, 43.47], [-2.09, 4.15, 43.47], [0.01, 8.35, 42.14], [0.01, 4.15, 42.14], [0.01, 6.25, 40.57], [0.01, 2.04, 40.57], [-2.09, 6.25, 38.99], [2.11, 6.25, 38.99], [2.11, 4.15, 37.67], [-2.09, 4.15, 37.67], [0.01, 8.35, 36.34], [0.01, 4.15, 36.34], [0.01, 6.25, 34.77], [0.01, 2.04, 34.77], [-2.11, 6.25, 33.2], [2.13, 6.25, 33.2], [2.12, 4.15, 31.87], [-2.09, 4.15, 31.87], [0.02, 8.02, 30.52], [0.01, 4.48, 30.53], [-0.0, 2.05, 29.79]], "relaxed_positions_A": [[-2.1, 6.31, 6.72], [0.01, 0.01, 6.77], [-4.2, 4.2, 9.54], [-2.1, 6.3, 9.5], [2.1, 2.1, 12.65], [0.0, 0.0, 12.65], [0.0, 0.0, 15.62], [2.1, 2.1, 15.62], [2.1, 2.1, 18.6], [0.0, 0.0, 18.6], [0.0, 0.0, 21.57], [-2.1, 6.3, 21.57], [2.01, 2.09, 24.54], [-0.01, 0.02, 24.48], [-0.04, 8.09, 27.5], [1.81, 2.12, 27.63], [-2.1, 2.1, 6.72], [0.01, 4.21, 6.77], [0.0, 4.2, 9.54], [-2.1, 2.1, 9.5], [-2.1, 2.1, 12.65], [0.0, 4.2, 12.65], [0.0, 4.2, 15.62], [-2.1, 2.1, 15.62], [2.1, 6.3, 18.6], [0.0, 4.2, 18.6], [0.0, 4.2, 21.57], [-2.1, 2.1, 21.57], [-2.0, 2.09, 24.54], [0.02, 4.17, 24.49], [0.06, 4.46, 27.51], [-1.79, 2.01, 27.63], [0.01, 6.26, 50.88], [1.75, 2.06, 50.68], [-1.72, 2.06, 50.69], [2.12, 4.16, 49.28], [-2.09, 4.17, 49.28], [0.02, 8.35, 47.94], [0.01, 4.17, 47.93], [0.01, 6.26, 46.36], [0.01, 2.06, 46.36], [-2.09, 6.26, 44.79], [2.11, 6.26, 44.79], [2.11, 4.16, 43.46], [-2.09, 4.16, 43.46], [0.01, 8.36, 42.14], [0.01, 4.16, 42.14], [0.01, 6.26, 40.57], [0.01, 2.06, 40.57], [-2.09, 6.26, 38.99], [2.11, 6.26, 38.99], [2.11, 4.16, 37.67], [-2.09, 4.16, 37.67], [0.01, 8.36, 36.34], [0.01, 4.16, 36.34], [0.01, 6.26, 34.77], [0.01, 2.06, 34.77], [-2.11, 6.26, 33.2], [2.13, 6.26, 33.2], [2.11, 4.16, 31.86], [-2.09, 4.16, 31.86], [0.01, 8.04, 30.52], [0.01, 4.49, 30.53], [0.01, 2.06, 29.73]], "largest_force_eV_per_A": 0.049}, "notes_on_the_results": {"warnings": ["Spin–orbit coupling may close or invert PbS's gap, so its edges may be out by a few tenths of an eV.", "AlInAs₂'s bare levels, and so the dipole, are those of its partly filled plane, and may be far from a real surface's. So may the line-up, where the crystals hardly bond.", "Alone, the slab of AlInAs₂ has rearranged, moving an atom of In by 1.2 Å, much as in the joined cell. Its bare levels are that slab's, and the work is measured against it.", "The comparison with measurements had no search of the whole zone, and took every spin–orbit shift from r²SCAN, so it doesn't test how the edges of PbS are found here."]}, "run_times": ["structure search with the learned potential PET-MAD and D3 (64 atoms): 110 s on 16 vCPUs (Intel Xeon).", "r²SCAN+rVV10 potentials and edges of a bulk crystal in our DFT code, 2 runs (2 to 4 atoms): 4 to 5 s each on 16 vCPUs (AMD EPYC).", "HSE06 band edges of a bulk crystal in our DFT code, 2 runs (2 to 4 atoms): 7 to 8 s each on 16 vCPUs (AMD EPYC).", "r²SCAN+rVV10 relaxation of a slab in our DFT code, 3 runs (32 to 64 atoms): 35 to 163 s each on 16 vCPUs (AMD EPYC, Intel Xeon).", "r²SCAN+rVV10 single point of a slab in our DFT code, 3 runs (32 to 64 atoms): 23 to 48 s each on 16 vCPUs (AMD EPYC).", "HSE06 band edges of PbS, at listed points and over the zone, in our DFT code (2 atoms): 9 s on 16 vCPUs (AMD EPYC).", "HSE06 band edges of PbS over the zone, without and with spin–orbit coupling, each started from r²SCAN, in our DFT code (2 atoms): 54 s on 16 vCPUs (Intel Xeon).", "HSE06 band edges of AlInAs₂, at listed points and over the zone, in our DFT code (4 atoms): 10 s on 16 vCPUs (AMD EPYC)."]}